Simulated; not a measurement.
{"reaction": "Ni(PF3)3 + N2O → NiO(PF3)3 + N2", "what": "Oxidation in the gas: N2O gives its O to the metal.", "about": "One reaction of two uncharged molecules in the gas. The first is a precursor for atomic layer or chemical vapour deposition, a fragment of one or the product of its earlier exchanges, and the other a co-reactant, etchant, by-product or radical that it may meet. Such reactions run where doses overlap, and are only analogues of those on a surface. The reaction was listed by rule, so the same pair may react faster in another way, and its molecules may never have been made. Each is taken as a monomer, though some, such as BH3 and many of Al's, dimerise. Formulas show which atoms are joined, and no multiple bonds.", "method": {"program": "PySCF 2.15.1, in Gaussian basis sets with density fitting. Elements beyond Kr have scalar-relativistic core potentials, and lighter ones no relativity.", "search": "The learned potential OrbMol-v2 searched each molecule's shapes, conformers and spins. It sought the path from random guesses with the bonds half made, and by drawing the free molecules together, and followed each saddle down on both sides. Isomers of one complex are taken to interconvert freely.", "structures": "The lowest few forms of each molecule and the lowest path's saddles were relaxed in ωB97X-D3(BJ), in def2-TZVP with def2-SVP on C and H. So were that path's intermediates, and the reactants' complex and the deepest one where the potential binds them by over 34 kJ/mol, in one whole spin. That functional also gave the harmonic vibrations (by finite differences), the dipoles, the Mayer bond orders and the Hirshfeld charges, whose free atoms are spherical, spin-restricted Hartree–Fock ones. A structure that is marked as repeated is ωB97X-V's instead, as are its vibrations.", "energies": "Single points on those structures in def2-TZVPD, with no counterpoise correction. ωB97M-V is the main method, and each molecule has the spin that is lowest in it. Open shells are unrestricted, and so is a singlet saddle, pair's complex or molecule with a partly filled d shell, where ωB97X-D3(BJ) finds that lower. Those states were tested for stability only in that functional, from which the others start. The d⁰ molecules of Cr, Ru and Os were tested too, unless a doubt says otherwise, but are taken as open shells only where all four functionals prefer that by 8 kJ/mol or more, since exact exchange favours it. Other singlet molecules are restricted and untested. r²SCAN has no exact exchange, and usually puts barriers too low. Spin–orbit coupling is left out, but for the levels of free O, OH and halogen atoms, which are from separate first-order PBE0 runs in our DFT code.", "thermal_terms": "Ideal gases at 1 bar, of rigid rotors with unscaled harmonic vibrations, each in one conformer. The entropy of modes under about 100 cm⁻¹ is damped by Grimme's formula. All the methods share these terms."}, "known_errors": ["Against measurements on small molecules, ωB97M-V missed three of our five marks. Its reaction enthalpies are off by 7 kJ/mol on average (8%) in 27 cases with no transition metal, which passed, and by 20 (24%) in 14 with one, which missed. Its 16 rates of abstraction are off threefold on average, which passed. Its 12 other rates are off twentyfold, and their changes between like cases by 106%, which missed. The worst are its only two of transition metals: Ti(NMe2)4 with NH3 is ten million times too slow, for no known reason, and Fe(CO)4 with H2, which changes spin, 20,000 times too fast. Its 20 activation energies are off by 7 kJ/mol (42%), which missed. In that order CCSD(T), which lacks that Ti case, is off by 6%, 16%, elevenfold, eightfold and 21%. Four more cases have no calculated rate. Nearly all the rates are of silanes and germanes, and none is of Mo, W, Ru, Rh or Ir, nor of an exchange between centres, a silylation, an addition to an oxo or a transfer of O.", "In 47 random cases with a rate, most of them small, a separate search from other random starts gave one over ten times higher in 1 (2%), by 300,000 times, and over ten times lower in 2.", "DFT refines only the potential's lowest saddle for a stage, unless that fails. "], "caution": "Some of these results are doubtful; see the notes after them.", "molecules": {"Ni(PF3)3": {"spin": "singlet", "dipole_D": 0.12, "symmetry_number": 6}, "N2O": {"spin": "singlet", "reacting_bonds": ["N–O 1.18 Å, order 1.74"], "charges_e": ["N +0.22"], "dipole_D": 0.16, "symmetry_number": 1}, "NiO(PF3)3": {"repeated": "So it was repeated in ωB97X-V, which gave any structure and vibrations here. ", "spin": "triplet", "reacting_bonds": ["Ni–O 1.69 Å, order 1.47"], "charges_e": ["Ni -0.09"], "dipole_D": 2.62, "symmetry_number": 3}, "N2": {"spin": "singlet", "dipole_D": 0.0, "symmetry_number": 2}}, "reaction_enthalpy_at_298_K_kJ_mol": {"ωB97M-V": -43.2, "PW6B95-D3(BJ)": -23.8, "PBE0-D3(BJ)": -14.6, "r²SCAN-D4": -39.2, "range": "28.6 kJ/mol, 95% of their mean size", "signs": "agree"}, "of_which_zero_point_kJ_mol": -9.7, "reaction_entropy_at_298_K_J_mol_K": 21.4, "ωB97M-V_reaction_free_energy_at_1_bar_kJ_mol": {"100 °C": -50.8, "200 °C": -52.5, "300 °C": -54.2, "400 °C": -56.0}, "paths": [{"whole_spin": "singlet", "tries": 576, "path": "None was found, which doesn't show that the reaction is slow."}, {"whole_spin": "triplet", "tries": 672, "path": "None was found, which doesn't show that the reaction is slow."}], "doubts": ["Some of these results are doubtful; see the notes after them."], "notes_on_the_results": {"caution": ["No singlet minimum was found for NiO(PF3)3. In ωB97X-D3(BJ) every such start rearranged, the best to a form at least 255 kJ/mol lower, in which a new P–O bond has formed. So the values below are for a high-lying triplet, and not for what the pair would really form."], "doubts": ["In ωB97X-D3(BJ) NiO(PF3)3 has a singlet form at least 255 kJ/mol lower, in which a new P–O bond has formed, so it may not last."]}, "run_times": ["search over shapes, conformers and spins, with the learned potential OrbMol-v2, 4 runs (2 to 14 atoms): 12 to 76 s each on 4 vCPUs (AMD EPYC, Intel Xeon).", "ωB97X-D3(BJ) relaxations and vibrations, and single points in four functionals, in PySCF, 2 runs (13 to 14 atoms): 1,761 to 5,066 s each on 32 vCPUs (AMD EPYC).", "ωB97X-D3(BJ) relaxations and vibrations, and single points in four functionals, in PySCF, 2 runs (2 to 3 atoms): 9 to 39 s each on 4 vCPUs (AMD EPYC).", "search for a reaction's path, with the learned potential OrbMol-v2, 6 runs (16 atoms): 479 to 944 s each on 16 vCPUs (AMD EPYC).", "ωB97X-V relaxations and vibrations, and single points in four functionals, in PySCF (14 atoms): 4,226 s on 32 vCPUs (AMD EPYC)."]}